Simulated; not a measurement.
{"property": "ideal tensile strength", "host": "Cu", "host_structure": "fcc", "load": "tension along [1 1 0]", "guest": "Ti on 1 of 16 Cu sites", "cell": "Cu15Ti", "series": ["The ideal strength of fcc Cu in tension along [1 1 0], with a guest on 1 of 16 Cu sites", "The ideal strength of fcc Cu in tension along [1 1 0], by its share of Ti on Cu sites"], "definition": "The crystal is stretched along [1 1 0], which is z, with its atoms and the other five stresses relaxed. The x axis is along [0 0 1]. The guests form an ordered, neutral superlattice, whether or not so much would dissolve. Its planes of guests can set the peak, so a random solution's strength may be quite different. The ideal strength is the first peak of the true stress against the engineering strain, along a path that keeps the cell's periodicity and the symmetry that the load leaves. It is an upper bound for a crystal with no defects, and real ones usually fail far below it.", "method": "r²SCAN, PBEsol and RPBE each relaxed the crystal and followed its own path, in VASP 6.6.1 (a patched build), in a cell of 16 atoms with 729 k-points and Methfessel–Paxton smearing of 0.5 eV. All values are from plane waves to 600 eV and the PAW datasets Cu_GW and Ti_sv_GW. Stresses were corrected for the basis's Pulay stress. An optimiser of ours relaxed whatever the load's symmetry leaves free, until what was left should change the stress by about 1% or 0.02 GPa, though a point, even the peak, can be some 6% high where the crystal is about to give way. The highest point was then nudged, within that symmetry, and relaxed again more tightly. A fall of under 2% or 0.12 GPa isn't counted as a peak. The peak is the highest calculated point, so its strain can be off by half a step, and its stress can be about 2% low. The runs had no spin, and at the highest stress a start from parallel moments found no lower state. With no load, the cell was also relaxed from a shake, which found nothing over 0.015 eV lower. The pure host's path, on its own usual k-mesh, was tested near its highest stress, and further back if it was unstable there. The test took the phonons by finite displacements (Phonopy), at the 32 wavevectors of a supercell of 32 atoms with 288 k-points, and long waves in every direction from the elastic constants under that stress. It misses instabilities at other wavevectors, and any that has healed by that strain. Wavevectors are in the conventional cell's reciprocal vectors. There is no spin–orbit coupling, zero-point motion or temperature.", "known_errors": "Values of this sort haven't been checked against measurements. In a sample of cases, a finer k-mesh with less smearing moved most peaks by under 1%, but several metals' by up to 7%. Where a curve pauses, the mesh can also decide whether that pause counts as the first peak, and so change the value severalfold. Single points in a second code, our DFT code, on the same structures gave most peak stresses within 2%, and all over 1 GPa within 6%. A metal's first slope is less certain than its peak. In tests of a metal with a guest, the finer mesh moved changes from the pure host of under 20% by up to 2 percentage points, so a smaller change means little.", "peak_stress_GPa": {"r2SCAN": 4.46, "PBEsol": 4.78, "RPBE": 3.83}, "agreement": "The methods span 0.95 GPa, or 22% of their mean size.", "strain_at_the_peak_percent": {"r2SCAN": 6.2, "PBEsol": 7.0, "RPBE": 6.9}, "how_the_path_ends": {"r2SCAN, PBEsol and RPBE": "The stress passes through a smooth peak."}, "earlier_instability": "Whether a distortion that the path forbids sets in earlier wasn't tested. In r²SCAN, in the pure host, no tested phonon or long wave is clearly unstable at a strain of 6.2%, where the stress is 98% of its highest.", "pure_host_peak_stress_on_the_same_k_points_GPa": {"r2SCAN": 5.43, "PBEsol": 5.67, "RPBE": 4.43}, "change_from_the_pure_host_percent": {"r2SCAN": -17.9, "PBEsol": -15.8, "RPBE": -13.6}, "agreement_on_the_change": "The methods agree on the sign. They span 4.3 percentage points, or 27% of their mean size.", "unstrained_crystal": {"space_group": "Im-3m (229)", "conventional_cell_to_which_the_indices_refer_as_a_mean_over_the_supercell": {"r2SCAN": {"a_ang": 3.608}, "PBEsol": {"a_ang": 3.596}, "RPBE": {"a_ang": 3.705}}, "volume_that_the_guest_adds_good_to_about_1_r2SCAN_ang3": 5.3, "structure_r2SCAN": {"cell_ang": [[3.608, 0.0, 5.102], [3.608, -5.102, 0.0], [3.608, 5.102, 0.0]], "atoms_ang": ["Cu 1.820 1.287 1.287", "Cu 3.608 2.551 2.551", "Cu 5.395 3.815 3.815", "Cu 1.820 -1.287 1.287", "Cu 3.608 0.000 2.528", "Cu 5.428 1.287 3.815", "Cu 3.608 2.528 0.000", "Cu 3.608 -2.551 2.551", "Cu 5.428 -1.287 3.815", "Cu 3.608 0.000 0.000", "Cu 5.395 1.287 1.287", "Cu 5.395 -3.815 3.815", "Cu 3.608 -2.528 0.000", "Cu 5.395 -1.287 1.287", "Cu 7.215 0.000 2.574", "Ti 0.000 0.000 0.000"]}}, "path_r2SCAN": {"columns": ["strain_percent", "stress_GPa", "energy_meV_per_atom", "volume_change_percent", "strain_along_x_percent", "strain_along_y_percent", "the_Cu–Cu_bond_that_stretches_most_ang"], "rows": ["0.0 | -0.01 | 0.0 | 0.0 | 0.0 | 0.0 | 2.528", "1.0 | 1.24 | 0.5 | 0.3 | -0.9 | 0.2 | 2.557", "2.5 | 2.75 | 2.7 | 0.6 | -2.3 | 0.5 | 2.601", "5.0 | 4.25 | 9.1 | 1.1 | -4.8 | 1.1 | 2.678", "6.2 | 4.46 | 12.9 | 1.2 | -6.3 | 1.7 | 2.717", "7.5 | 4.37 | 16.8 | 1.3 | -7.9 | 2.3 | 2.754", "10.0 | 2.87 | 23.3 | 1.0 | -12.2 | 4.6 | 2.83"]}, "path_PBEsol_strain_percent_and_stress_GPa": "0.0 0.0; 1.0 1.32; 2.5 2.87; 5.0 4.49; 6.2 4.72; 7.0 4.78; 7.5 4.77; 8.1 4.6; 8.8 4.41; 10.0 3.48", "path_RPBE_strain_percent_and_stress_GPa": "0.0 0.03; 1.0 1.04; 2.5 2.3; 5.0 3.55; 6.2 3.8; 6.9 3.83; 7.5 3.8; 8.1 3.73; 8.8 3.6; 10.0 3.09", "at_the_highest_stress_r2SCAN": {"space_group": "Fmmm (69)", "stresses_xx_yy_zz_yz_xz_xy_GPa_tension_positive": [0.02, -0.01, 4.46, 0.0, 0.0, 0.0], "bonds_in_the_cell_with_their_lengths_unstrained_and_here_ang": ["2 Cu–Cu: 2.53 to 2.72", "4 Cu–Cu: 2.57 to 2.75", "4 Cu–Cu: 2.55 to 2.71", "4 Cu–Cu: 2.53 to 2.67", "2 Cu–Ti: 2.57 to 2.70", "2 Cu–Cu: 2.53 to 2.58", "4 Cu–Cu: 2.57 to 2.62", "7 more sets", "8 Cu–Cu: 2.55 to 2.52", "8 Cu–Cu: 2.57 to 2.53", "8 Cu–Cu: 2.53 to 2.49"], "structure": {"cell_ang": [[3.381, 0.0, 5.421], [3.381, -5.186, 0.0], [3.381, 5.186, 0.0]], "atoms_ang": ["Cu 1.713 1.312 1.376", "Cu 3.381 2.593 2.710", "Cu 5.049 3.874 4.045", "Cu 1.713 -1.312 1.376", "Cu 3.381 0.000 2.717", "Cu 5.094 1.312 4.045", "Cu 3.381 2.582 0.000", "Cu 3.381 -2.593 2.710", "Cu 5.094 -1.312 4.045", "Cu 3.381 0.000 0.000", "Cu 5.049 1.312 1.376", "Cu 5.049 -3.874 4.045", "Cu 3.381 -2.582 0.000", "Cu 5.049 -1.312 1.376", "Cu 6.762 0.000 2.703", "Ti 0.000 0.000 0.000"]}}, "run_times": ["r²SCAN relaxation of the crystal, in VASP, 2 runs (1 atoms): 19 to 227 s each on 16 vCPUs (AMD EPYC).", "r²SCAN relaxations of the crystal with its guest, in VASP (16 atoms): 2,438 s on 32 vCPUs (AMD EPYC).", "r²SCAN relaxations along the path, in VASP, 4 runs (16 atoms): 1,462 to 3,501 s each on 32 vCPUs (AMD EPYC).", "r²SCAN single point at the peak, and a trial of moments, in VASP (16 atoms): 1,556 s on 32 vCPUs (AMD EPYC).", "r²SCAN relaxations along the path, in VASP, 3 runs (1 atoms): 494 to 1,448 s each on 16 vCPUs (AMD EPYC).", "r²SCAN phonons and stiffness of the unstrained crystal, in VASP (32 atoms): 7,975 s on 32 vCPUs (AMD EPYC).", "r²SCAN phonons and stiffness of the strained crystal, in VASP (32 atoms): 3,327 s on 32 vCPUs (AMD EPYC).", "PBEsol relaxation of the crystal, in VASP (16 atoms): 244 s on 32 vCPUs (AMD EPYC).", "PBEsol relaxations along the path, in VASP, 4 runs (16 atoms): 1,241 to 2,431 s each on 32 vCPUs (AMD EPYC, Intel Xeon).", "RPBE relaxation of the crystal, in VASP (16 atoms): 452 s on 32 vCPUs (AMD EPYC).", "RPBE relaxations along the path, in VASP, 4 runs (16 atoms): 736 to 1,553 s each on 32 vCPUs (AMD EPYC, Intel Xeon).", "PBEsol relaxation of the crystal, in VASP (1 atoms): 31 s on 16 vCPUs (AMD EPYC).", "PBEsol relaxations along the path, in VASP (1 atoms): 369 s on 16 vCPUs (AMD EPYC).", "RPBE relaxation of the crystal, in VASP (1 atoms): 19 s on 16 vCPUs (AMD EPYC).", "RPBE relaxations along the path, in VASP (1 atoms): 271 s on 16 vCPUs (AMD EPYC)."]}